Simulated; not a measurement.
{"formula": "Mg2MoO4(SeO3)", "space_group": "P2_1", "property": "effective masses", "method": {"name": "r²SCAN without spin–orbit coupling or phonons, as the bare bands' conductivity masses, averaged over each edge's carriers at 300 K", "program": "The DFT code and BoltzTraP2 26.3.1"}, "notes": ["A carrier's mass is the harmonic mean over directions.", "The distance to the next band is the least at one k-point, among the states within 0.1 eV of the edge.", "Coordinates of k are in the reciprocal axes of the conventional cell.", "The remaining notes are on the crystal's structure and ground state.", "In a wide-gap oxide of Ti, V, Nb, Ta, Mo or W, the gap in r²SCAN is typically 0 to 15% below the measured edge of absorption, by our tests."], "caution": "Some of these results are doubtful; see the notes after them.", "structure": {"cell": {"a": 5.259, "b": 8.415, "c": 6.943, "beta": 97.98}, "sites": [["Mg", "2a", 0.0386, 0, 0.2677], ["Mg", "2a", 0.4356, 0.8242, 0.0109], ["Mo", "2a", 0.4168, 0.3283, 0.4861], ["Se", "2a", 0.0391, 0.1293, 0.8781], ["O", "2a", 0.1604, 0.6592, 0.949], ["O", "2a", 0.1888, 0.3107, 0.8736], ["O", "2a", 0.1999, 0.4781, 0.5301], ["O", "2a", 0.254, 0.1461, 0.4573], ["O", "2a", 0.2651, 0.0346, 0.0375], ["O", "2a", 0.3276, 0.8202, 0.3106], ["O", "2a", 0.4693, 0.8696, 0.7339]], "relaxed_in": "r²SCAN", "starting_structure": "a guess, made by putting other elements into another crystal's structure, and relaxing or resizing it with learned potentials"}, "values": {"electron_mass_mₑ": 15, "electron_masses_by_direction_mₑ": {"along a": 8.3, "normal to the ab plane": 21, "along b": 32}, "electron_density_of_states_mass_mₑ": 19, "effective_density_of_conduction_states_at_300_K_per_cm3": 2e+21, "conduction_bottom_at": "zone-boundary point k = (0, 0.5, 0.5)", "distance_to_the_next_conduction_band_eV": 0.0, "hole_mass_mₑ": 2.6, "hole_masses_by_direction_mₑ": {"at 20° from the normal to the ab plane": 1.5, "along b": 3.9, "at 20° from a": 4.5}, "hole_density_of_states_mass_mₑ": 2.6, "effective_density_of_valence_states_at_300_K_per_cm3": 1.1e+20, "valence_top_at": "zone-boundary point k = (0.5, 0, −0.5)", "distance_to_the_next_valence_band_eV": 0.05}, "ground_state": {"method": "r²SCAN", "program": "dft", "energy_above_hull_meV_per_atom": 5, "magnetic_order": "none"}, "notes_on_the_results": {"notes": ["Two bands meet at the conduction bottom."], "on_the_method": {"known_error": "We have no test on bands as narrow as its electrons', whose masses depend strongly on the functional, and whose real carriers often hop as small polarons, while in our tests the holes' masses of nine semiconductors were 13% off HSE06's."}}, "run_times": {"this_property": ["r²SCAN single point with band energies, 5 runs (22 atoms, 36 k-points): from 19 s (bands at 58 k-points) to 45 s (bands at 320 k-points) on 16 vCPUs (AMD EPYC), summing to 3.0 min.", "r²SCAN single point with band energies (22 atoms, 36 k-points, bands at 1 k-point): 15 s on 4 vCPUs (AMD EPYC).", "BoltzTraP2, band interpolation and Boltzmann transport (22 atoms, 8 bands, 428 irreducible k-points): 4 s on 4 vCPUs (AMD EPYC).", "Together these used 49 vCPU-minutes."]}}